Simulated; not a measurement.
{"series": "Selective deposition: each precursor on a layer of BuSH [butanethiol] on bare Cu(110)", "what_changes": "the precursor", "about": "These values are gathered from the members' own records, and the series may have further members that aren't given here. A pair of members is compared in the methods that have both. The methods disagree on it if two put it in opposite orders, each by more than any stated margin, and it's otherwise too close to tell if one is within that margin. Signs are counted likewise. A percentage is null where the mean size is within the margin. Agreement between methods doesn't show that they're right.", "quantities": [{"quantity": "the whole precursor's adsorption energy on the full layer, in eV", "methods_and_checks": ["Plane-wave PAW DFT on slabs in the DFT code. Learned potentials proposed the structures, r²SCAN+rVV10 converged them, and any other method is a single point on those. Energies have no zero-point terms. Each member has the fastest of its searched reactions, by transition-state theory at 250 °C and 10 Pa, so the sort can change along the series. A product can fall back until its by-product leaves, or until a further step uses it up, which is assumed to take a second. An H atom that splits off an arriving molecule on a metal is assumed not to return. The layer is one packing in a small periodic cell, on an ideal slab, and a missing molecule repeats in every cell. A real layer has a range of gaps, and boundaries and dirt, and can spread aside to make room. A co-reactant can also change it, as by hydrolysing a silane's remaining ligands. So these numbers don't say whether a real film grows. No barrier in a layer has been checked against a measurement. Forty cases on layers were searched again, from another seed and with twice the effort. In r²SCAN+rVV10, 76 bound states moved by 0.06 eV on average (5% of the binding), and three were lower by 0.2 to 0.9 eV. 126 reactions' tops moved by 0.15 eV (13% of their mean distance from the gas's level): 12 were lower by 0.2 to 1.3 eV, and 14 higher by 0.2 to 1.0. So the fastest rate at 250 °C moved over a hundredfold on 17 of 75 faces. Both searches share their potentials and their rules for sites, and can miss the same path. These are calculated steps on ideal slabs, and no forecast of whether or where a film grows, even where the methods agree. A rule that we built on such steps called 22 of 50 published cases of selective deposition rightly (44%), where always saying “no selectivity” gets 25."], "members": [{"member": "HfCl₄ [hafnium tetrachloride]", "r²SCAN+rVV10": -0.33, "rev-vdW-DF2": -0.29, "optB88-vdW": -0.45}, {"member": "MoO₂Cl₂ [dichlorodioxomolybdenum]", "r²SCAN+rVV10": -0.45, "rev-vdW-DF2": -0.38, "optB88-vdW": -0.5}, {"member": "Ru(EtCp)₂ [bis(ethylcyclopentadienyl)ruthenium]", "r²SCAN+rVV10": -0.56, "rev-vdW-DF2": -0.5, "optB88-vdW": -0.75}]}, {"quantity": "the energy of the fastest reaction's top on the full layer, from the reactants, in eV"}, {"quantity": "the whole precursor's adsorption energy on the layer with one molecule missing, in eV", "methods_and_checks": ["Plane-wave PAW DFT on slabs in the DFT code. Learned potentials proposed the structures, r²SCAN+rVV10 converged them, and any other method is a single point on those. Energies have no zero-point terms. Each member has the fastest of its searched reactions, by transition-state theory at 250 °C and 10 Pa, so the sort can change along the series. A product can fall back until its by-product leaves, or until a further step uses it up, which is assumed to take a second. An H atom that splits off an arriving molecule on a metal is assumed not to return. The layer is one packing in a small periodic cell, on an ideal slab, and a missing molecule repeats in every cell. A real layer has a range of gaps, and boundaries and dirt, and can spread aside to make room. A co-reactant can also change it, as by hydrolysing a silane's remaining ligands. So these numbers don't say whether a real film grows. No barrier in a layer has been checked against a measurement. Forty cases on layers were searched again, from another seed and with twice the effort. In r²SCAN+rVV10, 76 bound states moved by 0.06 eV on average (5% of the binding), and three were lower by 0.2 to 0.9 eV. 126 reactions' tops moved by 0.15 eV (13% of their mean distance from the gas's level): 12 were lower by 0.2 to 1.3 eV, and 14 higher by 0.2 to 1.0. So the fastest rate at 250 °C moved over a hundredfold on 17 of 75 faces. Both searches share their potentials and their rules for sites, and can miss the same path. These are calculated steps on ideal slabs, and no forecast of whether or where a film grows, even where the methods agree. A rule that we built on such steps called 22 of 50 published cases of selective deposition rightly (44%), where always saying “no selectivity” gets 25."], "members": [{"member": "HfCl₄ [hafnium tetrachloride]", "r²SCAN+rVV10": -0.49, "rev-vdW-DF2": -0.41, "optB88-vdW": -0.63}, {"member": "MoCl₅ [molybdenum pentachloride]", "note": "It binds more strongly beyond a barrier to its entry. It's held by a transfer of charge, with no bond, and so this depends on its coverage.", "r²SCAN+rVV10": -1.62, "rev-vdW-DF2": -1.21, "optB88-vdW": -1.42}, {"member": "Ru(EtCp)₂ [bis(ethylcyclopentadienyl)ruthenium]", "r²SCAN+rVV10": -0.79, "rev-vdW-DF2": -0.66, "optB88-vdW": -0.99}]}, {"quantity": "the energy of the fastest reaction's top on the layer with one molecule missing, from the reactants, in eV"}]}